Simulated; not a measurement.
{"series": "Wet etching by HF₂⁻, with 6 further water molecules: SiF₃ bound to N", "what_changes": "the group that leaves", "about": "These values are gathered from the members' own records, and the series may have further members that aren't given here. A pair of members is compared in the methods that have both. The methods disagree on it if two put it in opposite orders, each by more than any stated margin, and it's otherwise too close to tell if one is within that margin. Signs are counted likewise. A percentage is null where the mean size is within the margin. Agreement between methods doesn't show that they're right.", "quantities": [{"quantity": "the free-energy barrier at 25 °C, in kJ/mol, as the largest rise from the separate reactants, their complex or an intermediate", "methods_and_checks": ["Each cluster is a free molecule, whose name gives the bond that breaks after a dash, or as atoms 1 and 2 of its SMILES, and one step's rate isn't a film's etch rate. The functionals' values are def2-TZVPD single points by PySCF 2.15.1, in SMD water unless another continuum is named, on B3LYP-D4's structures, which a learned potential proposed, and with B3LYP-D4's vibrations. Any CCSD(T) is Psi4 1.11's DLPNO, with MP2's correction to the basis limit and ωB97M-V's solvation. The separate reactants are the cluster alone, and the etchant with its waters, each at 1 mol/L but for water, which is pure. Every method's barrier is along the path whose top is the lowest found by ωB97M-V, though it may start from a minimum beside that path, and every method's highest free energy is on that same path, which needn't be the lowest by the other methods. These calculations missed their check against measurements. ωB97M-V's barriers are 13 kJ/mol (17%) off on average for molecules in water, and order 49 of 53 clearly different pairs rightly, but its differences are about as far off as the measured ones are large. Against films' etch rates it's 27 kJ/mol (30%) off for Si, Ge and their compounds, and 44 (54%) too low for metals' oxides. It orders only 24 of 35 clear pairs of films rightly, and wrongly makes nitride faster than silica in dilute HF, and Ge slower than Si in H₂O₂."], "members": [{"member": "SiF₃–NHSiH₃", "note": "Associative. Its record lists a doubt.", "PBE0-D3(BJ)": 32.7, "r²SCAN-D4": 35.8, "LC-ωPBE-D3(BJ)": 32.9, "ωB97M-V in C-PCM": 42.7}, {"member": "SiF₃–N(SiH₃)₂", "note": "Associative. Its record lists a doubt.", "PBE0-D3(BJ)": 40.5, "r²SCAN-D4": 39.2, "LC-ωPBE-D3(BJ)": 39.0, "ωB97M-V in C-PCM": 39.1}]}, {"quantity": "the path's highest free energy above the separate reactants at 25 °C, in kJ/mol", "methods_and_checks": ["Each cluster is a free molecule, whose name gives the bond that breaks after a dash, or as atoms 1 and 2 of its SMILES, and one step's rate isn't a film's etch rate. The functionals' values are def2-TZVPD single points by PySCF 2.15.1, in SMD water unless another continuum is named, on B3LYP-D4's structures, which a learned potential proposed, and with B3LYP-D4's vibrations. Any CCSD(T) is Psi4 1.11's DLPNO, with MP2's correction to the basis limit and ωB97M-V's solvation. The separate reactants are the cluster alone, and the etchant with its waters, each at 1 mol/L but for water, which is pure. Every method's barrier is along the path whose top is the lowest found by ωB97M-V, though it may start from a minimum beside that path, and every method's highest free energy is on that same path, which needn't be the lowest by the other methods. These calculations missed their check against measurements. ωB97M-V's barriers are 13 kJ/mol (17%) off on average for molecules in water, and order 49 of 53 clearly different pairs rightly, but its differences are about as far off as the measured ones are large. Against films' etch rates it's 27 kJ/mol (30%) off for Si, Ge and their compounds, and 44 (54%) too low for metals' oxides. It orders only 24 of 35 clear pairs of films rightly, and wrongly makes nitride faster than silica in dilute HF, and Ge slower than Si in H₂O₂."], "members": [{"member": "SiF₃–NHSiH₃", "PBE0-D3(BJ)": 32.7, "r²SCAN-D4": 35.8, "LC-ωPBE-D3(BJ)": 30.2, "ωB97M-V in C-PCM": 42.7}, {"member": "SiF₃–N(SiH₃)₂", "PBE0-D3(BJ)": 40.5, "r²SCAN-D4": 39.2, "LC-ωPBE-D3(BJ)": 39.0, "ωB97M-V in C-PCM": 39.1}]}]}